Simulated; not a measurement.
{"formula": "K2PbTeO6", "space_group": "R3", "property": "effective masses", "method": {"name": "r²SCAN without spin–orbit coupling or phonons, as the bare bands' conductivity masses, averaged over each edge's carriers at 300 K", "program": "The DFT code and BoltzTraP2 26.3.1", "known_error": "We have no test on bands as narrow as its holes', whose masses depend strongly on the functional, and whose real carriers often hop as small polarons, while in our tests the electrons' masses of 12 semiconductors were 8% off HSE06's."}, "notes": ["A carrier's mass is the harmonic mean over directions.", "The distance to the next band is the least at one k-point, among the states within 0.1 eV of the edge.", "Coordinates of k are in the reciprocal axes of the conventional cell.", "The remaining notes are on the crystal's structure and ground state.", "The gap in r²SCAN is typically 20 to 30% too narrow, by our tests."], "structure": {"cell": {"a": 5.579, "c": 18.052}, "sites": [["K", "3a", 0, 0, 0], ["K", "3a", 0, 0, 0.282], ["Pb", "3a", 0, 0, 0.4775], ["Te", "3a", 0, 0, 0.8014], ["O", "9b", 0.0711, 0.3735, 0.5344], ["O", "9b", 0.0793, 0.7227, 0.4072]], "relaxed_in": "r²SCAN", "starting_structure": "a guess, made by putting other elements into another crystal's structure, and relaxing or resizing it with learned potentials"}, "values": {"electron_mass_mₑ": 0.52, "electron_masses_by_direction_mₑ": {"in the ab plane": 0.42, "along c": 0.96}, "electron_density_of_states_mass_mₑ": 0.54, "effective_density_of_conduction_states_at_300_K_per_cm3": 9.9e+18, "conduction_bottom_at": "Γ", "distance_to_the_next_conduction_band_eV": 2.85, "hole_mass_mₑ": 19, "hole_masses_by_direction_mₑ": {"in the ab plane": 16, "along c": 38}, "hole_density_of_states_mass_mₑ": 30, "effective_density_of_valence_states_at_300_K_per_cm3": 4.1e+21, "valence_top_at": "near k = (0.3, 0.27, 0.58)", "distance_to_the_next_valence_band_eV": 0.0}, "ground_state": {"method": "r²SCAN", "program": "dft", "energy_above_hull_meV_per_atom": 0, "magnetic_order": "none"}, "run_times": {"this_property": ["r²SCAN single point with band energies, 3 runs (10 atoms, 4×4×4 k-mesh): from 6 s (bands at 1 k-point) to 31 s (bands at 70 k-points) on 4 vCPUs (Intel Xeon), summing to 51 s.", "r²SCAN single point with band energies, 3 runs (10 atoms, 4×4×4 k-mesh): from 8 s (bands at 205 k-points) to 19 s (bands at 320 k-points) on 16 vCPUs, summing to 35 s.", "BoltzTraP2, band interpolation and Boltzmann transport (10 atoms, 4 bands, 318 irreducible k-points): 8 s on 4 vCPUs (AMD EPYC).", "Together these used 13 vCPU-minutes."]}}